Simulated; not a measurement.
{"series": "Pairs of Mg on a site of Si with a defect on a site of Si in β-Si3N4, at the charge -3", "what_changes": "the partner", "about": "These values are gathered from the members' own records, and the series may have further members that aren't given here. A pair of members is compared in the methods that have both. The methods disagree on it if two put it in opposite orders, each by more than any stated margin, and it's otherwise too close to tell if one is within that margin. Signs are counted likewise. A percentage is null where the mean size is within the margin. Agreement between methods doesn't show that they're right.", "quantities": [{"quantity": "the relaxation volume with the Fermi level tied to the valence band's edge, in Å³", "methods_and_checks": ["Plane-wave PAW DFT, from supercells' stresses, with each method on its own lattice. Against measurements, and as a share of their mean size, HSE06 missed the volumes of 12 dopants in Si, Ge, GaAs and diamond by 20% on average, the pressure shifts of 16 levels in Si, Ge, GaAs and InP by 19%, and the traceless dipoles of 6 defects in Si and diamond by 26%, with every clear sign right. Most of those levels' shifts are largely the band's own. No other host was checked, and so no oxide or nitride."], "members": [{"member": "B on a site of Si", "note": "In the search this pair lay above its separated parts at every Fermi level, so it isn't bound, and would last only while they can't move.", "HSE06": 3.9, "DD-r²SCAN": 4.0, "r²SCAN": 4.2}, {"member": "Mg on a site of Si", "note": "In the search this pair lay above its separated parts at every Fermi level, so it isn't bound, and would last only while they can't move.", "HSE06": 20.2, "DD-r²SCAN": 19.8, "r²SCAN": 20.3}], "agreement": {"margin": 0.7, "all methods": {"on_each_member's_sign": {"agree": 2, "disagree": 0}, "on_each_pair's_order": {"agree": 1, "disagree": 0}}, "DD-r²SCAN against HSE06": {"on_each_member's_sign": {"agree": 2, "disagree": 0}, "on_each_pair's_order": {"agree": 1, "disagree": 0}, "mean_difference": -0.15, "mean_absolute_difference_as_percent_of_the_mean_size": 2.1, "mean_absolute_difference_in_changes_between_members_as_percent_of_their_mean_size": 3.1}, "r²SCAN against HSE06": {"on_each_member's_sign": {"agree": 2, "disagree": 0}, "on_each_pair's_order": {"agree": 1, "disagree": 0}, "mean_difference": 0.2, "mean_absolute_difference_as_percent_of_the_mean_size": 1.7, "mean_absolute_difference_in_changes_between_members_as_percent_of_their_mean_size": 1.2}}}]}